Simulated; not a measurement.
{"formula": "SrOs2F11", "space_group": "I4/mcm", "property": "orbital make-up of the electronic states", "method": {"name": "r²SCAN, with Löwdin's projections of the states", "program": "our DFT code", "known_error": "In our tests on 61 crystals, our DFT code and VASP agreed within 0.05 eV on a centre and 1 point on a share nine times in ten, but another choice of orbitals often changes a share by 10 to 60% of itself, and typically moves a centre by 0.1 eV, or by 0.3 for an early metal's d and 0.7 for a metal's p."}, "notes": ["Our DFT code projects the states on free atoms' orbitals, made orthogonal by Löwdin's method, and our own script averages over energy, so counts and shares are approximate.", "A shell's centre is the mean energy of the middle 80% of its filled states, over all its element's atoms, and its marks are the means around their 10% and 90% points. Its count includes its share of the bonds, so a formally empty shell has one too.", "What a shell has below the lowest energy that is counted, as in the 2s bands of N, O and F, is left out, so its count can be short.", "Energies are from the valence-band top, and states are counted down to −12 eV. A shell may have gaps between its marks, so its centre is a mean and needn't be a level. Weight in a distant band can pull a mark far out, and the centre too.", "The shares of the highest filled and the lowest empty state are means over any states that are degenerate with them. Those within 0.3 eV can differ, since a flatter band nearby can outweigh that state.", "The rest of the states lies in shells that aren't named, such as most elements' outer s, or in no orbital, as between the atoms. Most metals' empty p shells aren't projected on, so their neighbours' counts and shares take in part of that weight.", "The empty d shell of Sr is projected on for the shares, and not for the counts.", "The d shell of Sr is wide enough to take in part of the neighbours' states, so its weight in the filled states can be too high.", "These states are calculated without spin–orbit coupling, which would split Os 5d.", "The remaining notes are on the crystal's structure and ground state.", "The magnetic orders were compared without spin–orbit coupling, which is strong on Os, and can change which is lowest.", "r²SCAN can choose the wrong magnetic order, or give one to a crystal that really has none."], "caution": "The crystal's structure or ground state is in some doubt; see the notes after the results.", "values": {"filled_shells": {"Os 5d": {"electrons_per_atom": 5.2, "centre_eV": -5.04, "lower_mark_eV": -8.5, "upper_mark_eV": -0.9}, "F 2p": {"electrons_per_atom": 5.5, "centre_eV": -5.74, "lower_mark_eV": -8.0, "upper_mark_eV": -4.0}}, "shares_within_0.3_eV_of_the_valence_band_top_percent": {"Os 5d": 73, "F 2p": 26, "the rest": 1}, "shares_within_0.3_eV_of_the_conduction_band_bottom_percent": {"Os 5d": 73, "F 2p": 25, "Sr 4d": 1, "the rest": 1}, "shares_of_the_highest_filled_state_percent": {"Os 5d": 73, "F 2p": 25, "the rest": 1}, "shares_of_the_lowest_empty_state_percent": {"Os 5d": 75, "F 2p": 22, "Sr 4d": 1, "the rest": 1}, "other_spins_edge_below_the_valence_band_top_eV": 1.06, "other_spins_edge_above_the_conduction_band_bottom_eV": 1.79, "top_and_bottom_have_opposite_spins": false}, "structure": {"cell": {"a": 8.989, "c": 10.792}, "sites": [["Sr", "4a", 0, 0, 0.25], ["Os", "8h", 0.1585, 0.6585, 0], ["F", "4d", 0, 0.5, 0], ["F", "8h", 0.304, 0.804, 0], ["F", "32m", 0.0573, 0.2326, 0.3731]], "relaxed_in": "r²SCAN", "starting_structure": "a guess, made by putting other elements into another crystal's structure, and relaxing or resizing it with learned potentials"}, "ground_state": {"method": "r²SCAN", "program": "our DFT code", "energy_above_hull_meV_per_atom": 0, "magnetic_order": "ferromagnetic", "kind_of_order_is_decided_in_this_method": false}, "notes_on_the_results": {"notes": ["The remaining notes are on the crystal's structure and ground state.", "The magnetic order is undecided, since the lowest states are too close to rank with confidence.", "Without a U, the gap in r²SCAN of a compound with moments on an open d shell can be several times too narrow."]}, "run_times": {"this_property": ["Our DFT code, r²SCAN single point with density of states, 2 runs (28 atoms, 5×5×5 k-mesh, 9×9×9 k-mesh for the density of states, spin-polarised): 83 to 84 s each on 16 vCPUs (Intel Xeon).", "Of these, the runs added for the analysis of the shells (methods run: r²SCAN) used 22 vCPU-minutes.", "Of these, the runs added for the analysis of the band edges (methods run: r²SCAN) used 22 vCPU-minutes.", "A calculation may also rest on runs that weren't added for it."]}}